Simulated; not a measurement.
{"property": "nucleation of a metal on a surface: a small cluster, flat against heaped", "metal": "Au", "atoms": 5, "substrate": "α-cristobalite SiO₂(101) with 4.9 F per nm²", "series": ["Au clusters on α-cristobalite SiO₂(101) with 4.9 F per nm², by the number of atoms", "Clusters of 5 atoms on α-cristobalite SiO₂(101) with 4.9 F per nm², by the metal", "Clusters of 5 Au atoms, by the substrate"], "slab": "The slab was cut from the bulk crystal, with two sheets of tetrahedra. Its lowest layers are held at the bulk's places, and their cut bonds are capped with H. Its top was annealed with the learned potential PET-MAD-S 1.6, and r²SCAN+rVV10 then chose among several forms. Its cell has 104 atoms.", "method": "Plane-wave PAW DFT, with a dipole correction, a 2×2 k-mesh and 0.03 eV of Gaussian smearing, from which the energies are extrapolated to none. r²SCAN+rVV10 (cutoff 570 eV) chose the structures. PBEsol (510 eV) and rev-vdW-DF2 (510 eV) relaxed those again wherever they give a value, with no wider search. All are on r²SCAN+rVV10's lattice. In the DFT code each final energy had a search for lower electronic states with collinear spins, which doesn't try every magnetic order. There is no spin–orbit, zero-point or thermal term, and no vibrations were calculated. The free atom is in each method's lowest state, which needn't be the real atom's.", "search": "The learned potentials PET-MAD-S v1.6.0 and PET-OMat-S v1.0.0 (with D3) and a third one relaxed 490 random, grown and altered starts, and any that split or came within 4.3 Å of its periodic image was dropped. r²SCAN+rVV10 at 450 eV on a 1×1 k-mesh shifted off Γ began to relax 21 of their low structures, and went on with 8, of which 4 had the full settings. A potential also chose some of the relaxations' steps, but every structure here ends on DFT's own forces (at most 0.06 eV/Å, or 0.08 in the other relaxed methods).", "definitions": "A cluster is heaped if an atom sits on top of others, or stands over 1.2 Å above one and clearly further from the slab, so an upright one counts. Any other is called flat, and can be tilted, puckered or even three-dimensional. Either may be a saddle. One under which a bond of the slab has parted counts apart, as reacted. Reactions, alloying and defects weren't searched for. But for their difference, the energies are of the lower of flat and heaped, and a positive binding is a gain.", "known_errors": "This method missed our own marks against measurements. In r²SCAN+rVV10, dimers' binding on metals had a median error of 47% (0.09 eV; always guessing the measured median gives 34%), too strong in 6 of 14, with the right sign in 10 of 11 changes over 0.1 eV. Lone atoms' binding, nearly all on metals, had a median error of 26% (0.53 eV; always guessing the measured median gives 15%), too strong in 21 of 26, with the right sign in 48 of 62 changes over 0.1 eV. Whether the flat cluster of six is the lower gave the observed wetting in 50 of 59 pairs, and wrongly said 'wets' in 9 and 'does not wet' in 0, while guessing that metals alone are wetted gets 50. No nitride, silica or passivated face was among these. A search of twice the effort from another seed, on 25 random pairs of this sort, ended over 0.1 eV lower for 8 of 129 structures and as much higher for 1 (by at most 1.2 eV, or 11% of that one's binding against free atoms). It found 6 forms that the first hadn't, and missed 3. With a denser mesh (and a metal one layer thicker) or a wider sheet, the binding per atom of 12 clusters of four against free atoms moved by at most 0.09 eV (2%). Heaped less flat moved by at most 0.11 eV (10% of its mean size), but for one case whose new search missed the lowest heap, by 2.0 eV.", "note": "Its flat form's atoms differ in height by 1.5 Å, so that form isn't a level layer.", "energies_eV": {"heaped less flat, for the whole cluster (positive if flat is lower)": {"r²SCAN+rVV10": 0.02, "PBEsol": 0.0, "rev-vdW-DF2": 0.02}, "binding per atom, against lone adatoms": {"r²SCAN+rVV10": 1.69, "PBEsol": 1.88, "rev-vdW-DF2": 1.63}, "binding of the last atom, against a lone adatom": {"r²SCAN+rVV10": 2.19, "PBEsol": 2.42, "rev-vdW-DF2": 2.09}, "energy per atom over the bulk metal": {"r²SCAN+rVV10": 1.77, "PBEsol": 1.74, "rev-vdW-DF2": 1.55}, "binding per atom, against free atoms": {"r²SCAN+rVV10": 2.05, "PBEsol": 1.99, "rev-vdW-DF2": 1.82}, "binding against two clusters, of 3 and 2 atoms": {"r²SCAN+rVV10": 2.24, "PBEsol": 2.47, "rev-vdW-DF2": 2.11}}, "agreement_on_the_sign": {"heaped less flat, for the whole cluster (positive if flat is lower)": "too close to tell, as a value is within 0.05 eV of zero", "binding per atom, against lone adatoms": "all 3 methods agree"}, "structures_in_r²SCAN+rVV10": {"surface_cell_ang": [[12.86, 0.0], [-2.05, 12.69]], "flat": {"shape": "planar", "raised_atoms": 0, "distances_between_neighbours_ang": [2.57, 2.59, 2.62, 2.64, 2.64, 2.73, 2.74], "each_atom's_nearest_in_the_slab_ang": ["F 2.82", "F 3.56", "O 3.19, F 3.31, O 3.61", "F 2.81", "F 3.20"], "heights_over_the_clean_slab's_highest_atom_but_H_ang": [1.44, 2.22, 1.32, 1.07, 2.6], "largest_move_of_a_slab_atom_but_H_ang": 0.16, "bader_charge_e": 0.08, "atoms'_Hirshfeld_moments_muB": [0.1, 0.3, 0.2, 0.1, 0.3], "moment_of_the_cell_muB": 1.0, "highest_filled_and_lowest_empty_level_on_the_mesh_from_the_vacuum_eV": [-5.48, -4.84], "binding_within_the_cluster_lifted_off_and_frozen_eV": 9.43, "binding_of_that_frozen_cluster_to_the_slab_eV": 0.8, "distance_to_its_periodic_image_ang": 7.9, "atoms_from_its_middle_ang": ["Au 2.69 -0.31 -0.29", "Au -1.54 1.03 0.49", "Au 0.17 -0.89 -0.41", "Au -2.37 -1.19 -0.66", "Au 1.05 1.36 0.87"], "nearest_slab_atoms_ang": ["F -4.95 -0.91 -1.73", "F 4.41 -1.50 -2.19", "O 0.29 -2.55 -3.13", "F 0.58 1.82 -2.27", "O -2.33 -2.66 -3.57", "O -3.47 0.66 -3.14", "F 4.19 2.25 -1.74", "F -1.22 -4.12 -1.74"]}, "heaped": {"shape": "planar", "raised_atoms": 1, "distances_between_neighbours_ang": [2.57, 2.58, 2.63, 2.64, 2.65, 2.7, 2.73], "each_atom's_nearest_in_the_slab_ang": ["F 4.28", "F 3.01, F 3.14", "F 3.11", "F 2.97", "F 2.78, O 3.15"], "heights_over_the_clean_slab's_highest_atom_but_H_ang": [2.71, 1.51, 2.61, 1.33, 1.1], "largest_move_of_a_slab_atom_but_H_ang": 0.19, "bader_charge_e": 0.07, "atoms'_Hirshfeld_moments_muB": [0.3, 0.1, 0.3, 0.2, 0.1], "moment_of_the_cell_muB": 1.0, "highest_filled_and_lowest_empty_level_on_the_mesh_from_the_vacuum_eV": [-5.44, -4.8], "binding_within_the_cluster_lifted_off_and_frozen_eV": 9.44, "binding_of_that_frozen_cluster_to_the_slab_eV": 0.77, "distance_to_its_periodic_image_ang": 7.9, "atoms_from_its_middle_ang": ["Au 1.45 -0.95 0.86", "Au 2.44 1.16 -0.34", "Au -1.16 -1.32 0.75", "Au -0.11 0.82 -0.52", "Au -2.62 0.30 -0.75"], "nearest_slab_atoms_ang": ["F -5.18 0.33 -1.85", "F 0.35 3.08 -2.39", "F 4.22 -0.25 -2.32", "F -1.44 -2.94 -1.89", "F 3.95 3.46 -1.86", "O -3.70 1.88 -3.25"]}}, "lone_adatom": {"binding_against_the_free_atom_eV": {"r²SCAN+rVV10": 0.35, "PBEsol": 0.11, "rev-vdW-DF2": 0.19}, "in_r²SCAN+rVV10": {"each_atom's_nearest_in_the_slab_ang": ["O 3.10, O 3.21, O 3.22, F 3.29, O 3.31, F 3.42"], "heights_over_the_clean_slab's_highest_atom_but_H_ang": [0.55], "largest_move_of_a_slab_atom_but_H_ang": 0.06, "bader_charge_e": 0.03, "atoms'_Hirshfeld_moments_muB": [0.8], "moment_of_the_cell_muB": 1.0, "highest_filled_and_lowest_empty_level_on_the_mesh_from_the_vacuum_eV": [-6.41, -5.21]}}, "free_atom's_unpaired_electrons": {"r²SCAN+rVV10": 1.0, "PBEsol": 1.0, "rev-vdW-DF2": 1.0, "HSE06+D3(BJ)": 1.0}, "bulk_metal_cohesive_energy_eV": {"r²SCAN+rVV10": 3.82, "PBEsol": 3.73, "rev-vdW-DF2": 3.37}, "clean_slab_in_r²SCAN+rVV10": {"band_edges_from_the_vacuum_on_a_2x2_mesh_through_Gamma_eV": [-9.39, -2.32]}, "other_runs": "Those of the lone adatom, the clean slab and the other references are in this pair's record of two atoms, and each smaller cluster's in its own.", "run_times": ["relaxations with a learned potential, and not DFT, 5 runs (109 atoms): 1 to 14 s each on one shared H100.", "search for a cluster's structures on the learned potential PET-MAD-S v1.6.0 (109 atoms): 897 s on 8 vCPUs (AMD EPYC).", "search for a cluster's structures on the learned potential PET-OMat-S v1.0.0 (109 atoms): 881 s on 8 vCPUs (AMD EPYC).", "r²SCAN+rVV10 points of a first look at a cluster, in the DFT code, 11 runs (109 atoms): 140 to 438 s each on 8 vCPUs (AMD EPYC 9755, Intel Xeon).", "r²SCAN+rVV10 points of a first look at a cluster (first steps chosen on PET-OMat-S v1.0.0, corrected to them), in the DFT code, 6 runs (109 atoms): 161 to 327 s each on 8 vCPUs (AMD EPYC, AMD EPYC 9755, Intel Xeon).", "r²SCAN+rVV10 points of a first look at a cluster (first steps chosen on PET-MAD-S v1.6.0, corrected to them), in the DFT code, 4 runs (109 atoms): 161 to 329 s each on 8 vCPUs (AMD EPYC 9755, Intel Xeon).", "r²SCAN+rVV10 points that relax a cluster, in the DFT code, 6 runs (109 atoms): 159 to 481 s each on 8 vCPUs (AMD EPYC 9755, Intel Xeon).", "r²SCAN+rVV10 points that relax a cluster (first steps chosen on PET-MAD-S v1.6.0, corrected to them), in the DFT code, 2 runs (109 atoms): 196 to 345 s each on 8 vCPUs (AMD EPYC 9755, Intel Xeon).", "r²SCAN+rVV10 points that relax a cluster, with the search for lower states, in the DFT code, 4 runs (109 atoms): 291 to 823 s each on 16 vCPUs (Intel Xeon).", "PBEsol points that relax a cluster, with the search for lower states, in the DFT code, 2 runs (109 atoms): 372 to 408 s each on 16 vCPUs (Intel Xeon 6975P-C, Intel Xeon Platinum 8375C).", "rev-vdW-DF2 points that relax a cluster, with the search for lower states, in the DFT code, 2 runs (109 atoms): 197 to 281 s each on 16 vCPUs (AMD EPYC, Intel Xeon).", "r²SCAN+rVV10 single points of a cluster lifted off its slab, with the search for lower states, in the DFT code, 2 runs (5 atoms): 171 to 293 s each on 8 vCPUs (AMD EPYC, Intel Xeon)."]}